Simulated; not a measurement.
{"formula": "Ge2SiS4", "space_group": "P2_1/c", "property": "pair of antisites", "of": {"defect": "Ge and Si on each other's sites", "charge": 0}, "method": {"name": "r²SCAN+rVV10 supercell, relaxed in a fixed cell", "program": "dft", "known_error": "It wasn't checked against measurement; in our tests larger cells changed it by up to 0.52 eV, and may change it by more where the two atoms aren't neighbours or leave their sites."}, "notes": ["Two nearby atoms of unlike elements, from among Ge and Si, were exchanged in a supercell of 84 atoms that repeats every 11.6 Å, and all atoms were relaxed in the fixed cell.", "Only the neutral defect was calculated, though in a crystal with a gap a charged one may cost less.", "An element's sites are numbered in the order in which the structure lists them.", "The remaining notes are on the crystal's structure and ground state.", "The gap in r²SCAN+rVV10 is typically 20 to 30% too narrow, by our tests."], "values": {"energy_to_exchange_two_nearby_atoms_eV": 1.65}, "structure": {"cell": {"a": 8.015, "b": 8.38, "c": 10.923, "beta": 117.37}, "sites": [["Ge", "4e", 0.0347, 0.1679, 0.2803], ["Ge", "4e", 0.4754, 0.747, 0.9026], ["Si", "4e", 0.1997, 0.7179, 0.5298], ["S", "4e", 0.0659, 0.1902, 0.6043], ["S", "4e", 0.1939, 0.6237, 0.7101], ["S", "4e", 0.2487, 0.5411, 0.4064], ["S", "4e", 0.4319, 0.6296, 0.0857]], "relaxed_in": "r²SCAN+rVV10", "starting_structure": "a guess, made by putting other elements into another crystal's structure, and relaxing or resizing it with learned potentials"}, "ground_state": {"method": "r²SCAN+rVV10", "program": "dft", "energy_above_hull_meV_per_atom": 56, "magnetic_order": "none"}, "notes_on_the_results": {"notes": ["The cheapest pair is Ge1–Si (3.51 Å), whose exchange takes 1.65 eV.", "The mean distance to the atoms that were nearest to each site goes from 2.48 to 2.36 Å with Si on Ge1's site (3 S, which end at 2.26 to 2.43 Å) and from 2.13 to 2.21 Å with Ge on Si's site (4 S).", "The crystal's gap in r²SCAN+rVV10 is 2.50 eV, and the swap leaves no level deep in it, and no free electrons or holes. Its filled levels lie up to about 0.1 eV above the valence band.", "A learned potential (PET-OMat) gave DFT its first guesses, and found no other low minimum by pushing the atoms around this pair, leaving aside any in which it goes back. Also relaxed: Ge1–Si (3.05 Å), 0.02 eV higher; Ge2–Si (3.12 Å), 0.07 eV higher."]}, "run_times": {"this_property": ["The learned potential PET-OMat, relaxations of a supercell with an antisite pair (84 atoms, 3 defect positions): 36 s on 16 vCPUs (AMD EPYC).", "r²SCAN+rVV10 relaxation in a fixed cell, 4 runs (84 atoms, 4 k-points): from 31 s (4 steps) to 85 s (5 steps) on 16 vCPUs (Intel Xeon), summing to 4.2 min.", "r²SCAN+rVV10 single point, 10 runs: from 21 s (28 atoms, 36 k-points) to 1.7 min (84 atoms, 12 k-points) on 16 vCPUs (Intel Xeon), summing to 12 min.", "r²SCAN+rVV10 single point (28 atoms, 12 k-points): 26 s on 4 vCPUs (Intel Xeon).", "Together these used 4.6 vCPU-hours.", "Its runs, timed or not, include those on the perfect crystal."]}}